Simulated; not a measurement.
{"material": "amorphous Si₈₅Mg₁₅ oxynitride with 33% N", "family": "silicate, aluminate and oxynitride glasses", "design": {"Al": 0, "Mg": 15, "Sr": 0, "La": 0, "Y": 0, "Sc": 0, "Ta": 0, "Ti": 0, "nitrogen": 33}, "nominal_atomic_percent": {"Si": 32.84, "Mg": 5.8, "O": 41.11, "N": 20.25}, "method": "One small cell of this glass, which a learned potential quenched from the melt. r²SCAN in the DFT code relaxed the atoms without spin, in a cell whose volume the potential had set, and HSE06 was run on the result. A gap lies between a cell's highest filled and lowest empty levels at Γ, so tail and defect states count. The formation energy is from the elements' crystals and O₂ and N₂ molecules, with no correction. The quench is many orders of magnitude faster than any real melt's, and the glass has no hydrogen or pores, so a deposited film may be denser or lighter. This composition may crystallise, unmix or lose nitrogen when it is really melted.", "check_against_measurements": "None of these values has been checked against measurements.", "atoms_in_the_cell": {"Mg": 4, "N": 16, "O": 32, "Si": 26}, "shows_crystalline_order": false, "formation_energy_ev_per_atom": -2.203, "r2scan_gap_ev": 3.689, "hse06_gap_ev": 4.649, "relaxation": {"converged": true, "steps": 5, "energy_change_ev": -0.111, "largest_force_left_ev_per_angstrom": 0.053}, "structure_from_the_learned_potential": {"cubic_cell_side_angstrom": 9.96, "positions_angstrom": {"Mg": [[8.028, 2.855, 4.694], [0.737, 2.876, 3.015], [7.138, 3.444, 7.33], [2.972, 8.913, 7.3]], "N": [[2.774, 6.662, 2.699], [9.57, 4.191, 4.288], [6.572, 0.745, 2.576], [6.887, 3.308, 1.083], [5.841, 4.608, 8.255], [3.296, 0.175, 8.906], [4.852, 2.116, 7.438], [4.468, 1.852, 2.066], [4.439, 5.206, 4.471], [3.812, 2.953, 9.614], [7.262, 1.549, 6.232], [7.156, 5.313, 3.12], [3.921, 7.242, 6.445], [3.282, 4.763, 7.319], [0.646, 9.404, 9.73], [2.49, 3.827, 2.397]], "O": [[4.215, 9.232, 3.414], [9.697, 6.508, 3.096], [2.327, 0.448, 6.321], [4.795, 4.928, 1.89], [1.973, 1.505, 1.075], [1.899, 5.516, 5.255], [5.445, 9.421, 6.561], [5.82, 1.1, 9.792], [0.75, 6.958, 0.861], [1.416, 8.607, 3.066], [4.939, 1.343, 4.777], [8.154, 8.89, 6.92], [1.473, 2.837, 5.403], [9.135, 7.227, 8.716], [8.99, 1.759, 3.312], [9.282, 4.186, 1.689], [6.598, 6.043, 0.459], [8.972, 1.645, 0.484], [8.145, 9.556, 4.508], [6.863, 4.234, 5.528], [0.06, 4.558, 6.915], [6.373, 7.4, 8.101], [4.063, 6.325, 9.357], [8.886, 9.43, 1.922], [7.89, 9.337, 9.487], [9.762, 0.957, 6.199], [6.407, 6.903, 5.39], [8.946, 3.731, 9.049], [3.032, 8.943, 1.152], [1.843, 7.263, 8.397], [1.085, 2.388, 7.953], [1.47, 4.843, 9.168]], "Si": [[5.601, 1.125, 6.245], [4.393, 1.402, 8.974], [6.011, 1.806, 1.291], [3.45, 5.703, 5.832], [3.521, 5.103, 2.904], [1.081, 7.09, 2.452], [6.19, 5.404, 4.636], [6.366, 4.898, 1.636], [3.17, 2.708, 1.294], [2.237, 0.081, 0.226], [4.97, 0.743, 3.28], [7.901, 8.217, 8.341], [5.499, 7.767, 6.442], [5.674, 6.027, 9.067], [0.593, 7.696, 9.414], [8.892, 5.109, 3.08], [0.481, 3.855, 8.321], [9.116, 0.025, 0.417], [2.691, 5.816, 8.576], [1.269, 1.584, 6.491], [4.418, 3.699, 8.123], [8.341, 0.253, 5.992], [0.776, 4.352, 5.455], [8.178, 0.369, 3.077], [3.027, 8.395, 2.67], [8.523, 3.201, 0.601]]}}, "structure_relaxed_by_dft": {"cubic_cell_side_angstrom": 9.96, "positions_angstrom": {"Mg": [[8.005, 2.867, 4.672], [0.751, 2.843, 3.107], [7.056, 3.389, 7.299], [2.936, 8.938, 7.269]], "N": [[2.78, 6.662, 2.698], [9.55, 4.216, 4.331], [6.589, 0.766, 2.573], [6.887, 3.316, 1.067], [5.814, 4.596, 8.245], [3.288, 0.181, 8.884], [4.858, 2.113, 7.427], [4.468, 1.847, 2.041], [4.435, 5.209, 4.469], [3.807, 2.936, 9.605], [7.25, 1.534, 6.213], [7.152, 5.288, 3.121], [3.897, 7.261, 6.428], [3.249, 4.76, 7.307], [0.654, 9.398, 9.733], [2.486, 3.81, 2.406]], "O": [[4.208, 9.241, 3.414], [9.699, 6.517, 3.094], [2.328, 0.465, 6.263], [4.785, 4.907, 1.873], [1.976, 1.493, 1.077], [1.899, 5.546, 5.227], [5.462, 9.413, 6.527], [5.826, 1.108, 9.774], [0.767, 6.947, 0.869], [1.424, 8.61, 3.058], [4.94, 1.36, 4.754], [8.163, 8.895, 6.933], [1.464, 2.861, 5.404], [9.137, 7.239, 8.725], [9.005, 1.752, 3.345], [9.284, 4.177, 1.727], [6.581, 6.046, 0.454], [8.964, 1.642, 0.512], [8.141, 9.54, 4.503], [6.852, 4.233, 5.522], [0.109, 4.591, 6.955], [6.378, 7.4, 8.118], [4.063, 6.306, 9.366], [8.912, 9.447, 1.936], [7.897, 9.345, 9.501], [9.763, 0.96, 6.185], [6.397, 6.896, 5.402], [9.0, 3.739, 9.088], [3.041, 8.945, 1.15], [1.83, 7.238, 8.404], [1.105, 2.394, 7.943], [1.519, 4.81, 9.231]], "Si": [[5.586, 1.119, 6.218], [4.399, 1.395, 8.962], [6.01, 1.804, 1.278], [3.443, 5.71, 5.828], [3.517, 5.096, 2.902], [1.09, 7.103, 2.46], [6.181, 5.405, 4.637], [6.354, 4.897, 1.63], [3.158, 2.702, 1.288], [2.254, 0.078, 0.223], [4.975, 0.746, 3.258], [7.899, 8.221, 8.351], [5.471, 7.773, 6.412], [5.67, 6.019, 9.054], [0.595, 7.69, 9.428], [8.898, 5.119, 3.098], [0.523, 3.858, 8.344], [9.125, 0.022, 0.425], [2.692, 5.802, 8.585], [1.275, 1.598, 6.478], [4.386, 3.685, 8.111], [8.345, 0.249, 5.984], [0.781, 4.382, 5.48], [8.186, 0.376, 3.088], [3.034, 8.402, 2.667], [8.536, 3.209, 0.621]]}}, "run_times": ["a learned potential's quench at 7 K/ps in LAMMPS, 4 melts to a run, 4 runs (396 to 401 atoms): 4,690 to 5,800 s each on 4 vCPUs (AMD EPYC).", "a learned potential's quench of 6 small cells in LAMMPS (80 atoms): 274 s on 4 vCPUs (AMD EPYC).", "r²SCAN relaxation, 6 runs (78 to 80 atoms): 20 to 36 s each on 16 vCPUs (Intel Xeon).", "r²SCAN single point, 6 runs (78 to 80 atoms): 7 to 15 s each on 16 vCPUs (Intel Xeon).", "HSE06 single point, 6 runs (78 to 80 atoms): 11 to 34 s each on 16 vCPUs (AMD EPYC, Intel Xeon)."]}